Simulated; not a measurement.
{"formula": "Cu2Mg3(PO4)3", "space_group": "C2/c", "property": "effective masses", "method": {"name": "r²SCAN without spin–orbit coupling or phonons, as the bare bands' conductivity masses, averaged over each edge's carriers at 300 K", "program": "The DFT code and BoltzTraP2 26.3.1"}, "notes": ["A carrier's mass is the harmonic mean over directions.", "The distance to the next band is the least at one k-point, among the states within 0.1 eV of the edge.", "The moments are held in their order, which a real crystal may have lost at 300 K. Another order, even of nearly the same energy, can halve or double a heavy mass.", "Values are capped at 50 mₑ. A heavier mass is only rough, and the interpolation's noise can make it far too light.", "Coordinates of k are in the reciprocal axes of the conventional cell.", "The remaining notes are on the crystal's structure and ground state.", "r²SCAN can choose the wrong magnetic order, or give one to a crystal that really has none."], "caution": "Some of these results are doubtful; see the notes after them.", "values": {"electron_mass_mₑ": "over 50", "electron_masses_by_direction_mₑ": {"at 7° from the normal to the bc plane": "over 50", "at 7° from c": "over 50", "along b": "over 50"}, "electron_density_of_states_mass_mₑ": 25, "effective_density_of_conduction_states_at_300_K_per_cm3": 3.2e+21, "conduction_bottom_at": "zone-boundary point k = (0.5, 0.5, 0)", "distance_to_the_next_conduction_band_of_its_spin_eV": 2.74, "hole_mass_mₑ": 3.2, "hole_masses_by_direction_mₑ": {"along c": 1.1, "normal to the bc plane": "over 50", "along b": "over 50"}, "hole_density_of_states_mass_mₑ": 8.2, "effective_density_of_valence_states_at_300_K_per_cm3": 5.9e+20, "valence_top_at": "zone-boundary point k = (0, 1, 0)", "distance_to_the_next_valence_band_of_its_spin_eV": 0.47}, "structure": {"cell": {"a": 11.683, "b": 12.617, "c": 6.456, "beta": 114.07}, "sites": [["Cu", "4a", 0, 0, 0], ["Cu", "4e", 0, 0.4977, 0.25], ["Mg", "4e", 0, 0.7412, 0.25], ["Mg", "8f", 0.2129, 0.1578, 0.6204], ["P", "4e", 0, 0.2934, 0.25], ["P", "8f", 0.2327, 0.1151, 0.1236], ["O", "8f", 0.0374, 0.2271, 0.4652], ["O", "8f", 0.1027, 0.3753, 0.2601], ["O", "8f", 0.1248, 0.3934, 0.8235], ["O", "8f", 0.163, 0.1672, 0.8906], ["O", "8f", 0.1758, 0.0028, 0.1137], ["O", "8f", 0.2201, 0.1816, 0.3105]], "relaxed_in": "r²SCAN", "starting_structure": "a guess, made by putting other elements into another crystal's structure, and relaxing or resizing it with learned potentials"}, "ground_state": {"method": "r²SCAN", "program": "dft", "energy_above_hull_meV_per_atom": 0, "magnetic_order": "antiferromagnetic", "kind_of_order_is_decided_in_this_method": false}, "notes_on_the_results": {"notes": ["Electrons, whose edge lies at the zone-boundary point k = (0.5, 0.5, 0): 250 mₑ at 7° from the normal to the bc plane, 700 at 7° from c and 3100 along b, with a harmonic mean of 520. Their density-of-states mass, with all bands and valleys, is 25.4 mₑ. At the edge's own wavevector, the next band of its spin lies 3.38 eV higher. Among the states within 0.1 eV of the edge, that vertical distance falls to about 2.74 eV.", "The valence band comes within 0.02 eV of its top at the zone-boundary point k = (0.5, 0.5, 0) too.", "Holes, whose edge lies at the zone-boundary point k = (0, 1, 0): 1.07 mₑ along c, 300 normal to the bc plane and 5800 along b, with a harmonic mean of 3.20. Their band comes within 0.02 eV of that edge at the zone-boundary point k = (0.5, 0.5, 0), where the gap counts as direct. Their density-of-states mass, with all bands and valleys, is 8.17 mₑ. At the edge's own wavevector, the next band of its spin lies 0.56 eV lower. Among the states within 0.1 eV of the edge, that vertical distance falls to about 0.47 eV.", "The gap of these bands, 0.35 eV, is well under HSE06's, 2.39, but HSE06 can overstate the gaps of such compounds, so either may be the nearer.", "The remaining notes are on the crystal's structure and ground state.", "Learned potentials relaxed some other structures of this formula and put them higher, and DFT didn't calculate them, so one may still be lower.", "The magnetic order is undecided, since the lowest states are too close to rank with confidence.", "Without a U, the gap in r²SCAN of a compound with moments on an open d shell can be several times too narrow."], "on_the_method": {"known_error": "We have no test on magnets or on bands as narrow as its electrons' and holes', whose masses depend strongly on the functional, and whose real carriers often hop as small polarons."}}, "run_times": {"this_property": ["r²SCAN single point with band energies, 6 runs (40 atoms, 90 k-points, spin-polarised): from 52 s (bands at 1 k-point) to 6.3 min (bands at 320 k-points) on 16 vCPUs (AMD EPYC), summing to 23 min.", "BoltzTraP2, band interpolation and Boltzmann transport (40 atoms, 4 bands, 502 irreducible k-points): 4 s on 4 vCPUs (AMD EPYC).", "Together these used 6.2 vCPU-hours."]}}